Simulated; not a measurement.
{"series": "Adsorption of compounds of Hf on hydroxylated hexagonal La₂O₃(0001), with 10.0 OH per nm²", "what_changes": "the ligands", "about": "These values are gathered from the members' own records, and the series may have further members that aren't given here. A pair of members is compared in the methods that have both. The methods disagree on it if two put it in opposite orders, each by more than any stated margin, and it's otherwise too close to tell if one is within that margin. Signs are counted likewise. A percentage is null where the mean size is within the margin. Agreement between methods doesn't show that they're right.", "quantities": [{"quantity": "adsorption energy, in eV", "methods_and_checks": ["Plane-wave PAW DFT, with one adsorbate in a periodic slab's cell. A learned potential proposed the poses, r²SCAN+rVV10 relaxed the best, and the other functionals took its lowest structure, which they relaxed again on metals and left as it was elsewhere, so another form may be lower in them. Each value is for the lowest structure found in which the adsorbate stays whole, counted from the clean slab and the free adsorbate, and is negative for binding. A member that reacted in every start, or in effect in its lowest structure, is missing. Reactions weren't searched for and no barrier was calculated, so a member with no remark on a lower product may be only metastable too. Members can also differ in their cell, as each one's coverage shows, and unlike surfaces in their slab's thickness and in how fully they're ended."], "members": [{"member": "HfCl4", "note": "0.8 per nm²; Hf bonded to the surface's O at 1.97 Å, hydrogen-bonded, with 2 La–O and 1 O–H bonds of the slab opened; counted from a metastable form of the clean slab; its class is unchecked against measurements", "r²SCAN+rVV10": -3.93, "rev-vdW-DF2": -3.45, "RPBE-D3": -3.19, "HSE06-D3": -4.26, "ωB97M-V": -4.03}, {"member": "Hf(NMe2)4", "note": "0.8 per nm²; Hf bonded to the surface's O at 2.19 Å, hydrogen-bonded; counted from a metastable form of the clean slab; its class is unchecked against measurements", "r²SCAN+rVV10": -2.16, "rev-vdW-DF2": -1.7, "RPBE-D3": -1.93, "HSE06-D3": -2.35, "ωB97M-V": -2.21}, {"member": "HfCp(NMe2)3", "note": "0.8 per nm²; Hf bonded to the surface's O at 2.33 Å, hydrogen-bonded; counted from a metastable form of the clean slab; its class is unchecked against measurements", "r²SCAN+rVV10": -1.36, "rev-vdW-DF2": -0.98, "RPBE-D3": -1.23, "HSE06-D3": -1.6, "ωB97M-V": -1.43}, {"member": "Hf(NEtMe)4", "note": "0.8 per nm²; Hf bonded to the surface's O at 2.18 Å, hydrogen-bonded; counted from a metastable form of the clean slab; its class is unchecked against measurements", "r²SCAN+rVV10": -2.3, "rev-vdW-DF2": -1.81, "RPBE-D3": -2.09, "HSE06-D3": -2.55, "ωB97M-V": -2.39}], "agreement": {"margin": 0.05, "all methods": {"on_each_member's_sign": {"agree": 4, "disagree": 0}, "on_each_pair's_order": {"agree": 6, "disagree": 0}}, "rev-vdW-DF2 against r²SCAN+rVV10": {"on_each_member's_sign": {"agree": 4, "disagree": 0}, "on_each_pair's_order": {"agree": 6, "disagree": 0}, "mean_difference": 0.453, "mean_absolute_difference_as_percent_of_the_mean_size": 18.6, "mean_absolute_difference_in_changes_between_members_as_percent_of_their_mean_size": 4.5}, "RPBE-D3 against r²SCAN+rVV10": {"on_each_member's_sign": {"agree": 4, "disagree": 0}, "on_each_pair's_order": {"agree": 6, "disagree": 0}, "mean_difference": 0.328, "mean_absolute_difference_as_percent_of_the_mean_size": 13.4, "mean_absolute_difference_in_changes_between_members_as_percent_of_their_mean_size": 23.6}, "HSE06-D3 against r²SCAN+rVV10": {"on_each_member's_sign": {"agree": 4, "disagree": 0}, "on_each_pair's_order": {"agree": 6, "disagree": 0}, "mean_difference": -0.252, "mean_absolute_difference_as_percent_of_the_mean_size": 10.4, "mean_absolute_difference_in_changes_between_members_as_percent_of_their_mean_size": 5.5}, "ωB97M-V against r²SCAN+rVV10": {"on_each_member's_sign": {"agree": 4, "disagree": 0}, "on_each_pair's_order": {"agree": 6, "disagree": 0}, "mean_difference": -0.0775, "mean_absolute_difference_as_percent_of_the_mean_size": 3.2, "mean_absolute_difference_in_changes_between_members_as_percent_of_their_mean_size": 2.2}}}]}